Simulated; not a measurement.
{"film": "amorphous In–Ga–Zn oxide (In:Ga:Zn = 3:1:1)", "defect": "one added F", "series": "Added F atoms in amorphous In–Ga–Zn oxide (In:Ga:Zn = 3:1:1), from site to site", "method": "Plane-wave PAW DFT in our DFT code, at the one k-point (¼, ¼, ¼) and at the film's own fixed lattice. r²SCAN found the structures, with the middle of a smooth cutoff at 330 eV in the searches and then at 540 eV. HSE06, DD-PBE0 and HISS are single points at those structures, at 510 eV. DD-PBE0 has 1/ε∞ = 0.26 of exact exchange, by the film's calculated ε∞, and HISS is a double range-separated hybrid. An even number of electrons was relaxed without spin, and then tested for a lower magnetic state in r²SCAN, but not in the hybrids. \"HSE06, relaxed\" is no single point, but has each structure converged again in HSE06. At each charge DFT relaxed starting structures about the site. Where a first round of those gave a form of the wanted sort, with an even number of electrons, a learned potential proposed more. The lowest form of that sort was taken, which needn't be the lowest in the cell. Where hops were searched, it then settled, step by step, into any lower minimum that it reaches with its charge kept, either over less than 0.2 eV or, if that minimum is no hop away, by a way no higher than its lowest hop. The film wasn't annealed about it. Only the ion F⁻ was searched, between the film's atoms or in the place of an O that it pushes out. The first starts lay within about 3.5 Å of the chosen O, and were followed wherever they relaxed to. A hop moves the defect by over 1.5 Å, or changes which anions are bonded to each other. It keeps its charge all the way, and in r²SCAN has a barrier back of at least 0.15 eV. Ways on which the charge leaves for a band weren't aimed at, and don't count. A move of under 2.5 Å counts only if the ion both loses a metal and gains one. Changing places with an O was hardly searched. A hop may only cross the void that it's in, and leaving that can take several times as much, so the lowest doesn't show how mobile it is. A hop's barrier is r²SCAN's highest saddle over the start, with no zero-point energy or correction for images. Where it has several, those within 0.1 eV of that one were tested too, and some lower ones, as where its prefactor is large. Its rate adds the waiting time over any of them that lengthens the wait by a quarter or more in some method. An untested one may still be the slowest. A rate is along that one way, and counts no time in any minimum but the start. A hop's end may fall further. A single hop may be undone, so these aren't the activation energies of diffusion. Climbing-image nudged elastic bands (NEBs) ran towards the likeliest neighbouring minima. A saddle was sought at each hump, and any that converged was relaxed down both sides, until saddles, or NEBs with no hump, joined the two ends, or a few rounds had run. The lowest hops found are given, with each sort of end in turn. Rates are from harmonic transition-state theory with quantum modes and no thermal expansion, times Skodje and Truhlar's tunnelling factor for a parabolic barrier. A prefactor is one saddle's rate divided by exp(−barrier/kT), so it includes the zero-point energy, which the barrier leaves out. Every method's rate has r²SCAN's prefactor, in which any other mode within 15 cm⁻¹ of zero counts as 15. The modes are the whole cell's, at the lower cutoff. Structures and charges are r²SCAN's. A way that was still unjoined after a few rounds of NEBs was dropped, unless those put it under every joined hop, in which case more were run. In, Ga and Zn count as bonded to O, F or N within 2.65, 2.35 and 2.5 Å, and to Cl within 0.35 more. Two anions are bonded within 2.1 Å, or 2.3 with Cl. A metal's count of O leaves out an added O₂. Its bond to O is broken or made if it passes that length by 0.15 Å on both sides.", "film's_making": "The film is modelled by 8 cubic, periodic and stoichiometric cells of 168 atoms, with no surface and no hydrogen of their own. A learned potential cooled each from a melt, at 10 K/ps from 1,900 to 700 K, at no pressure. r²SCAN relaxed the cells to zero pressure, though a cube keeps a shear stress of about 1 GPa, and aged them: it put a vacancy (neutral, and +2) or a proton at each O, or a hydride beside each metal atom, relaxed, undid that and relaxed again, and kept any form that was over 0.04 eV lower with no O–O or metal–metal bond. A wider search can still find lower ones. A sputtered or ALD film isn't made so, and its structure may differ.", "known_errors": "At 14 sites of seven such defects in two compositions, r²SCAN's search was repeated with about twice the starts and paths. Two, of F and Cl in an O's place, found lower starts and hadn't ended. Of the others' 14 lowest barriers, eight stayed within 0.05 eV, and six fell, by 3 to 23%, so a lower hop is often missed. Converged again in cells four times as large, in r²SCAN at the lower cutoff, 13 barriers moved by 0.06 eV (root mean square; 4% of their mean), and one of them by about 20%. Another, which moves 26 atoms, didn't converge there. At the same structures, 94 r²SCAN barriers, none of them O₂'s, differed in VASP by 0.05 eV (root mean square; 4% of their mean), and the oxide ion's by 9%. Against the RPA at the same structures, 131 barriers of F, Cl, N₂ and the oxide ion differed by 8% in r²SCAN, 4% in HSE06, 5% in DD-PBE0 and 14% in HISS (root mean squares, over their mean of 1.3 eV). These defects' prefactors weren't tested, and nor was the harmonic approximation.", "lab_check": "We know of no measured barrier or rate that is surely this defect's, so these values are unchecked.", "cell": {"atoms": "In42 Ga14 Zn14 O98", "side_Å": 13.07, "film's_density_g/cm³": 6.27}, "site": "cell 5, site 126, an O that was chosen at random, apart from its cell's others", "charges": [{"charge": "−1", "start": {"it_is": "a fluoride ion", "its_anions": [{"atom": "F", "its_metals_(and_how_many_O_each_has)": "In at 2.17 Å (4 O), Ga at 2.18 Å (4 O), In at 2.21 Å (5 O)", "Bader_charge_e": -0.81}]}, "search": "21 relaxations at neighbouring places, 30 NEBs and 42 saddles, some of which may be the same", "hops": [{"hop": "F moves to another place", "its_move_Å": 2.58, "its_metals": {"kept": "In", "lost": "InGa", "gained": "In2"}, "saddles_on_the_way": 1, "film's_change": {"furthest_move": "F by 2.58 Å", "move_over_0.5_Å": "1 F, 2 O and 1 Zn", "bonds_broken": "1 In–O", "bonds_made": "1 In–O"}, "saddle": {"its_unstable_mode_moves_most": "F", "its_anions": [{"atom": "F", "its_metals_(and_how_many_O_each_has)": "Ga at 2.00 Å (4 O), In at 2.25 Å (4 O)", "Bader_charge_e": -0.81}], "atoms_within_3.5_Å_of_the_moving_F_xyz": "F 0.00 0.00 0.00; Ga -0.12 -0.77 -1.84; In 1.37 1.72 -0.46; O 1.31 0.39 -2.08; O 0.21 -2.40 -1.04; O 0.87 1.98 1.49; O -2.34 0.03 1.21; In 1.78 -2.13 0.21; O -1.89 -0.13 -2.08; In -2.81 1.09 -0.45; O 1.92 -1.39 2.08; Zn -1.42 0.10 2.83; In 1.88 0.73 2.84", "imaginary_wavenumber_cm⁻¹": 94}, "end": {"it_is": "a fluoride ion", "its_anions": [{"atom": "F", "its_metals_(and_how_many_O_each_has)": "In at 2.12 Å (4 O), In at 2.25 Å (4 O), In at 2.33 Å (6 O)", "Bader_charge_e": -0.8}]}, "end_over_the_start_eV": {"r²SCAN": 0.65, "HSE06": 0.65, "DD-PBE0": 0.65, "HISS": 0.59}, "barrier_eV": {"r²SCAN": 0.85, "HSE06": 0.84, "DD-PBE0": 0.84, "HISS": 0.88, "HSE06, relaxed": 0.84}, "barrier's_range_across_methods": {"eV": 0.05, "percent_of_their_mean": 6}, "zero-point_change_eV": 0.0, "rates": {"100 °C": {"prefactor_THz": 2.4, "log10_of_the_rate_per_second": {"r²SCAN": 1.0, "HSE06": 1.1, "DD-PBE0": 1.0, "HISS": 0.4, "HSE06, relaxed": 1.0}, "range_in_decades": 0.7}, "250 °C": {"prefactor_THz": 2.6, "log10_of_the_rate_per_second": {"r²SCAN": 4.3, "HSE06": 4.4, "DD-PBE0": 4.3, "HISS": 3.9, "HSE06, relaxed": 4.3}, "range_in_decades": 0.5}, "400 °C": {"prefactor_THz": 2.6, "log10_of_the_rate_per_second": {"r²SCAN": 6.1, "HSE06": 6.2, "DD-PBE0": 6.1, "HISS": 5.8, "HSE06, relaxed": 6.1}, "range_in_decades": 0.4}}, "notes": ["At the end, relaxing in HSE06 led to another structure, with a move of 0.9 Å, so that has no value."]}, {"hop": "F moves to another place", "its_move_Å": 3.84, "its_metals": {"kept": "none", "lost": "In2Ga", "gained": "InZn"}, "saddles_on_the_way": 1, "film's_change": {"furthest_move": "F by 3.84 Å", "move_over_0.5_Å": "1 F and 3 O", "bonds_broken": "1 In–O", "bonds_made": "2 In–O"}, "saddle": {"its_unstable_mode_moves_most": "F", "its_anions": [{"atom": "F", "its_metals_(and_how_many_O_each_has)": "Ga at 1.94 Å (4 O)", "Bader_charge_e": -0.82}], "atoms_within_3.5_Å_of_the_moving_F_xyz": "F 0.00 0.00 0.00; Ga 0.37 -0.31 -1.88; O 1.99 0.52 -1.47; O -2.05 0.74 1.36; O -1.35 0.40 -2.22; O 0.86 -2.05 -1.42; In -2.16 1.59 -0.47; In 2.32 -1.50 -0.05; Zn -0.85 0.67 2.79; Zn -0.74 -2.92 -0.75; O 1.42 2.44 1.38; In 2.14 2.34 -0.51; In -2.66 -1.22 1.32; O 2.49 -0.88 1.88; O -2.48 -2.06 -0.62", "imaginary_wavenumber_cm⁻¹": 105}, "end": {"it_is": "a fluoride ion", "its_anions": [{"atom": "F", "its_metals_(and_how_many_O_each_has)": "Zn at 2.08 Å (4 O), In at 2.20 Å (5 O)", "Bader_charge_e": -0.8}]}, "end_over_the_start_eV": {"r²SCAN": 0.24, "HSE06": 0.27, "DD-PBE0": 0.27, "HISS": 0.36, "HSE06, relaxed": 0.26}, "barrier_eV": {"r²SCAN": 1.02, "HSE06": 1.05, "DD-PBE0": 1.06, "HISS": 1.21}, "barrier's_range_across_methods": {"eV": 0.19, "percent_of_their_mean": 17}, "zero-point_change_eV": -0.02, "rates": {"100 °C": {"prefactor_THz": 24.0, "log10_of_the_rate_per_second": {"r²SCAN": -0.4, "HSE06": -0.8, "DD-PBE0": -1.0, "HISS": -2.9}, "range_in_decades": 2.5}, "250 °C": {"prefactor_THz": 23.0, "log10_of_the_rate_per_second": {"r²SCAN": 3.5, "HSE06": 3.3, "DD-PBE0": 3.1, "HISS": 1.7}, "range_in_decades": 1.8}, "400 °C": {"prefactor_THz": 22.0, "log10_of_the_rate_per_second": {"r²SCAN": 5.7, "HSE06": 5.5, "DD-PBE0": 5.4, "HISS": 4.3}, "range_in_decades": 1.4}}, "notes": ["At the saddle, relaxing in HSE06 led to another structure, with a move of 0.8 Å, so that has no value."]}], "barriers_of_the_other_hops_that_were_found,_in_r²SCAN_at_the_lower_cutoff_eV": [2.54]}], "note_on_the_runs": "A run of rough relaxations has up to four, with the time of all and the steps of the longest.", "run_times": ["rough r²SCAN relaxations of a search, in our DFT code, 6 runs (169 atoms): 91 to 1,108 s each on 4 vCPUs (AMD EPYC, Intel Xeon).", "rough r²SCAN bands, with their saddles and descents, in our DFT code, 30 runs (169 atoms): 462 to 4,211 s each on 4 vCPUs (AMD EPYC, Intel Xeon).", "r²SCAN saddle search and single point, in our DFT code, 2 runs (169 atoms): 400 to 723 s each on 8 vCPUs (Intel Xeon).", "single points in HSE06, DD-PBE0, HISS, with the search for lower states, in our DFT code, 4 runs (169 atoms): 39 to 44 s each on one H100.", "HSE06 saddle search and single point, in our DFT code, 2 runs (169 atoms): 32 to 75 s each on one H100.", "r²SCAN relaxation and single point, in our DFT code, 2 runs (169 atoms): 171 to 173 s each on 8 vCPUs (AMD EPYC).", "HSE06 relaxation and single point, in our DFT code, 2 runs (169 atoms): 23 to 35 s each on one H100.", "the whole cell's rough r²SCAN force constants, by finite differences, in our DFT code, 3 runs (169 atoms): 206 to 219 s each on one H100."]}